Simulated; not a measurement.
{"material": "Im-3m Nb(110) on Cmcm Ta₃N₅(001)", "family": "metals on semiconductors and insulators", "design": {"substrate": "Ta3N5", "film": "Nb", "fit": 1}, "method": "One abrupt interface between two stoichiometric slabs in vacuum, at 0 K, with the film strained to the substrate. Indices are on the axes of each space group's standard setting. Each crystal was relaxed beforehand in r²SCAN+rVV10 in VASP. The learned potential PET-MAD ranked its faces and endings, and with D3 chose the arrangement, and but for magnetic metals and some other magnets set the film's thinning and inner displacements and each slab's far face, which DFT holds as they are. r²SCAN+rVV10 in our DFT code (PAW, 480 eV, dipole correction) relaxed up to 6 Å on each side of the interface, and the same atoms of each slab alone, for up to three pairs of endings. The values are those of the pair with the highest work of separation less the cost of its two cuts, which is the potential's less what the bare slabs gain in DFT. Band edges are those of the unstrained bulk crystals in HSE06, plus any spin–orbit shift from r²SCAN in VASP, lined up by the atoms' potentials in each slab's middle, and followed to the interface along any field there.", "check_against_measurements": {"summary": "The barriers were compared with published measurements on 249 pairs, whatever face was measured and with a pair's two barriers related by its measured gap, and were 0.45 eV off for electrons and 0.53 for holes (root mean square), with the largest misses on wide gaps. Their differences between two substrates under one metal beat predicting none, though for electrons only narrowly without the gaps of over 5 eV, but those between two metals on one substrate didn't: they were 0.44 eV off against 0.38, though 70% of those measured at 0.2 eV or more had the right sign. The works were compared with those of 62 pairs, mostly from liquid drops on ceramics or glass and then raised by 28% (the median by which the solid metals' calculated surface energies exceed their liquids' measured surface tensions), and were 0.76 J/m² too high on average, most of all on nitrides, SiC and diamond, and their differences were worse than predicting none (1.04 against 0.54 J/m²). The dipole is unchecked. Where two metals' barriers were calculated to differ by 0.65 eV or more, the measured difference was typically a third of that, so a ranking of metals is the calculation's, and may not hold in real contacts. The 25 electron barriers that were calculated at 0.6 eV or less, with 1.5 eV or more for holes, were 0.5 eV too low on average. About a fifth of the library was added after this comparison: most of its magnets, ordered alloys and semimetals, every crystal of over 24 atoms, and those with Pr, Nd or a noble gas. Eleven electron barriers with those metals, seven of them Cr's, were then 0.77 eV off, or 0.43 without Cr on BN, which was 2.2 eV too low. Three more were stopped unfinished.", "properties": {"electron barrier": {"bar": "missed, with an error in a change of substrate of 0.63 eV, against a bar of 0.40 and 1.31 for predicting no change", "least_change_taken_as_resolved": "0.65 eV"}, "hole barrier": {"bar": "missed, with an error in a change of substrate of 0.80 eV, against a bar of 0.40 and 1.71 for predicting no change", "least_change_taken_as_resolved": "0.8 eV"}}, "failed": {"a barrier's change between two metals on one substrate": "an error of 0.44 eV, against a bar of 0.40 and 0.38 for predicting no change", "work of separation": "an error in a change of 1.04 J/m², against a bar of 0.45 and 0.54 for predicting no change"}}, "known_limit": "Against measurements of liquid metals on crystals with a gap, this method's works of separation did worse than predicting no change. They are those of ideal, clean faces, and can be many times the measured ones, above all on diamond, SiC and nitrides. Our DFT code often warns that a k-mesh, which is shifted off Γ, lacks the crystal's symmetry. For 107 bulk crystals with that warning, the HSE06 gaps were within 0.1 eV of VASP's. Its effect on the slabs is untested.", "warnings": ["Nothing tests how far the two crystals would react in time, or whether this interface could be grown. Other faces, endings or oxygen contents can give very different values."], "caution": "Some of these results are doubtful; see the notes after them.", "substrate": {"formula": "Ta3N5", "space_group": "Cmcm", "lattice_lengths_A": [3.874, 10.24, 10.272], "face": "(001)", "cells_in_the_ending": 1, "outer_planes_before_relaxing": "TaN, N at 0.6 Å, TaN at 2.0 Å", "on_the_relaxed_bare_face": "each element's outermost atom lies at a depth of 0.0 Å for N and 0.2 Å for Ta", "hse06_gap_eV": 2.24, "r2scan_rvv10_gap_without_spin_orbit_coupling_eV": 1.58, "spin_orbit_coupling_included": true, "bare_ionisation_energy_eV": 5.39, "bare_electron_affinity_eV": 3.16}, "film": {"formula": "Nb", "space_group": "Im-3m", "lattice_lengths_A": [3.294, 3.294, 3.294], "face": "(110)", "cells_in_the_ending": 1, "outer_planes_before_relaxing": "Nb, Nb at 2.3 Å", "note": "The lattice lengths are the unstrained crystal's, and the bare levels the strained film's.", "bare_work_function_eV": 4.7}, "fit": "8 cells of Nb(110) on 3 of Ta₃N₅(001), with [1-1-3] along [1-10], in 59.5 Å² and 160 atoms; the film is strained by +1.8% and −4.8% in the plane and +2.3% along its normal", "values": {"electron_barrier_eV": 0.02, "hole_barrier_eV": 2.22, "work_of_separation_J_per_m2": 3.76, "shortest_distance_across_A": 2.01, "interface_dipole_eV": 1.53}, "standard_errors": {"electron_barrier_eV": 0.2, "hole_barrier_eV": 0.2, "interface_dipole_eV": 0.2}, "definitions": {"electron_barrier_eV": "The substrate's conduction edge less the Fermi level.", "hole_barrier_eV": "The Fermi level less the substrate's valence edge.", "work_of_separation_J_per_m2": "The energy to part the interface into two relaxed slabs, with the film still strained.", "shortest_distance_across_A": "The shortest distance between an atom of the substrate and one of the film.", "interface_dipole_eV": "How far joining raises the film's levels against the substrate's, from where a common vacuum level puts them.", "standard_errors": "Rough allowances for tied endings, a field in a slab, charge in r²SCAN's bands or a semimetal's gap on the k-mesh. They aren't statistical, and leave out the method's own error."}, "search": ["the learned potential PET-MAD, with D3's dispersion, relaxed 32 placings, and has a work of separation of 3.89 J/m² for this one", "Ta₃N₅ ends, before relaxing and in one cell of its face, in TaN, N at 0.6 Å, TaN at 2.0 Å"], "other_endings": [], "bonding": "shortest distance across 2.01 Å (Nb–N, the film's atom first); contacts within 1.17 times their covalent radii and 0.7 Å of both atoms' shortest: Nb–N 25.2 per nm² at 2.01–2.63 Å, Nb–Ta 1.7 per nm² at 2.69 Å", "structure": {"cell_A": [[-1.937, 5.12, 0.0], [-9.685, -5.12, 0.0], [0.0, 0.0, 50.4]], "symbols": "Ta N N Ta N N N Ta Ta N N Ta N N N Ta Ta N N Ta N N N Ta Ta N N Ta N N N Ta Ta N N Ta N N N Ta Ta N N Ta N N N Ta Ta N N Ta N N N Ta Ta N N Ta N N N Ta Ta N N Ta N N N Ta Ta N N Ta N N N Ta Ta N N Ta N N N Ta Ta N N Ta N N N Ta Ta N N Ta N N N Ta Ta N N Ta N N N Ta Ta N N Ta N N N Ta Nb Nb Nb Nb Nb Nb Nb Nb Nb Nb Nb Nb Nb Nb Nb Nb Nb Nb Nb Nb Nb Nb Nb Nb Nb Nb Nb Nb Nb Nb Nb Nb Nb Nb Nb Nb Nb Nb Nb Nb", "substrate_atoms": 120, "positions_from_the_learned_potential_A": [[-3.88, 1.46, 7.87], [-5.81, 2.02, 7.6], [-3.88, -0.3, 8.32], [-3.87, -1.88, 9.43], [-3.87, 2.51, 9.54], [-3.87, -0.46, 10.93], [-5.81, 1.99, 11.34], [-3.87, 1.38, 11.53], [-3.87, -1.37, 12.75], [-3.87, 3.16, 12.89], [-3.87, 0.48, 13.35], [-3.87, 2.02, 14.7], [-5.81, 2.69, 14.7], [-3.87, 0.48, 16.04], [-3.87, 3.16, 16.51], [-3.87, -1.37, 16.65], [-3.87, 1.37, 17.88], [-5.81, 1.96, 18.02], [-3.87, -0.48, 18.49], [-3.87, -2.02, 19.83], [-3.87, 2.43, 19.83], [-3.87, -0.48, 21.18], [-5.81, 1.96, 21.65], [-3.87, 1.37, 21.79], [-3.87, -1.37, 23.02], [-3.87, 3.16, 23.16], [-3.87, 0.48, 23.63], [-3.87, 2.02, 24.97], [-5.81, 2.69, 24.97], [-3.87, 0.48, 26.31], [-3.87, 3.16, 26.78], [-3.87, -1.37, 26.92], [-3.87, 1.43, 28.07], [-5.81, 2.01, 28.2], [-3.94, -0.4, 28.99], [-5.85, 3.01, 30.2], [-3.92, 2.57, 29.93], [-4.08, -1.08, 31.99], [-5.83, 1.18, 31.66], [-3.89, 0.67, 30.84], [-9.69, -3.66, 7.87], [-1.94, 2.02, 7.6], [-1.94, 4.82, 8.32], [-1.94, 3.24, 9.43], [-9.69, -2.61, 9.54], [-1.94, 4.66, 10.93], [-1.94, 1.99, 11.34], [-9.68, -3.74, 11.53], [-1.94, 3.75, 12.75], [-9.69, -1.96, 12.89], [-9.69, -4.64, 13.35], [-9.69, -3.1, 14.7], [-1.94, 2.69, 14.7], [-9.69, -4.64, 16.04], [-9.69, -1.96, 16.51], [-1.94, 3.75, 16.65], [-9.69, -3.75, 17.88], [-1.94, 1.96, 18.02], [-1.94, 4.64, 18.49], [-1.94, 3.1, 19.83], [-9.69, -2.69, 19.83], [-1.94, 4.64, 21.18], [-1.94, 1.96, 21.65], [-9.69, -3.75, 21.79], [-1.94, 3.75, 23.02], [-9.69, -1.96, 23.16], [-9.69, -4.64, 23.63], [-9.69, -3.1, 24.97], [-1.94, 2.69, 24.97], [-9.69, -4.64, 26.31], [-9.69, -1.96, 26.78], [-1.94, 3.75, 26.92], [-9.69, -3.73, 28.11], [-1.94, 1.99, 28.21], [-1.95, 4.71, 28.99], [-1.96, 2.99, 30.16], [-9.69, -2.63, 29.99], [-2.02, 3.83, 32.07], [-2.0, 1.04, 31.18], [-9.67, -4.52, 30.99], [-7.75, 1.46, 7.87], [-7.75, -3.1, 7.6], [-7.75, -0.3, 8.32], [-7.75, -1.88, 9.43], [-5.81, -2.61, 9.54], [-7.75, -0.46, 10.93], [-7.75, -3.13, 11.34], [-7.75, 1.38, 11.53], [-7.75, -1.37, 12.75], [-5.81, -1.96, 12.89], [-7.75, 0.48, 13.35], [-7.75, 2.02, 14.7], [-7.75, -2.43, 14.7], [-7.75, 0.48, 16.04], [-5.81, -1.96, 16.51], [-7.75, -1.37, 16.65], [-7.75, 1.37, 17.88], [-7.75, -3.16, 18.02], [-7.75, -0.48, 18.49], [-7.75, -2.02, 19.83], [-5.81, -2.69, 19.83], [-7.75, -0.48, 21.18], [-7.75, -3.16, 21.65], [-7.75, 1.37, 21.79], [-7.75, -1.37, 23.02], [-5.81, -1.96, 23.16], [-7.75, 0.48, 23.63], [-7.75, 2.02, 24.97], [-7.75, -2.43, 24.97], [-7.75, 0.48, 26.31], [-5.81, -1.96, 26.78], [-7.75, -1.37, 26.92], [-7.71, 1.38, 28.1], [-7.74, -3.21, 28.15], [-7.68, -0.47, 28.95], [-7.71, -2.26, 30.08], [-5.77, -2.76, 29.98], [-7.63, -1.52, 31.95], [-9.6, 0.85, 31.12], [-7.66, 0.43, 30.94], [-7.02, -0.57, 42.8], [-6.9, 1.04, 40.53], [-7.02, -0.56, 38.15], [-6.89, 1.08, 35.83], [-7.12, -0.52, 33.61], [-4.6, 0.71, 42.8], [-4.48, 2.32, 40.53], [-4.6, 0.72, 38.15], [-4.46, 2.27, 35.73], [-4.56, 0.46, 33.45], [-2.18, 1.99, 42.8], [-2.06, 3.6, 40.53], [-2.18, 2.0, 38.15], [-2.07, 3.53, 35.8], [-2.12, 1.87, 33.16], [-9.44, -1.85, 42.8], [-9.32, -0.24, 40.53], [-9.44, -1.84, 38.15], [-9.33, -0.21, 35.73], [-9.51, -1.76, 33.24], [-7.26, -3.77, 42.8], [-7.14, -2.16, 40.53], [-7.26, -3.76, 38.15], [-7.17, -2.17, 35.75], [-7.43, -3.56, 33.11], [-4.84, -2.49, 42.8], [-4.72, -0.88, 40.53], [-4.84, -2.48, 38.15], [-4.71, -0.97, 35.78], [-6.69, 2.49, 33.22], [-2.42, -1.21, 42.8], [-2.3, 0.4, 40.53], [-2.42, -1.2, 38.15], [-2.3, 0.33, 35.74], [-4.22, 3.75, 33.28], [-9.69, -5.05, 42.8], [-9.56, -3.44, 40.53], [-9.68, -5.04, 38.15], [-9.59, -3.36, 35.79], [-9.67, -5.11, 33.69]], "relaxed_positions_A": [[-3.88, 1.46, 7.87], [-5.81, 2.02, 7.6], [-3.88, -0.3, 8.32], [-3.87, -1.88, 9.43], [-3.87, 2.51, 9.54], [-3.87, -0.46, 10.93], [-5.81, 1.99, 11.34], [-3.87, 1.38, 11.53], [-3.87, -1.37, 12.75], [-3.87, 3.16, 12.89], [-3.87, 0.48, 13.35], [-3.87, 2.02, 14.7], [-5.81, 2.69, 14.7], [-3.87, 0.48, 16.04], [-3.87, 3.16, 16.51], [-3.87, -1.37, 16.65], [-3.87, 1.37, 17.88], [-5.81, 1.96, 18.02], [-3.87, -0.48, 18.49], [-3.87, -2.02, 19.83], [-3.87, 2.43, 19.83], [-3.87, -0.48, 21.18], [-5.81, 1.96, 21.65], [-3.87, 1.37, 21.79], [-3.87, -1.37, 23.02], [-3.87, 3.16, 23.16], [-3.87, 0.48, 23.63], [-3.87, 2.02, 24.97], [-5.81, 2.69, 24.97], [-3.87, 0.48, 26.31], [-3.87, 3.16, 26.78], [-3.87, -1.37, 26.92], [-3.87, 1.43, 28.09], [-5.81, 1.98, 28.2], [-3.91, -0.39, 28.99], [-5.83, 3.11, 30.14], [-3.93, 2.56, 29.98], [-3.94, -1.15, 32.02], [-5.88, 0.98, 31.81], [-3.87, 0.68, 30.89], [-9.69, -3.66, 7.87], [-1.94, 2.02, 7.6], [-1.94, 4.82, 8.32], [-1.94, 3.24, 9.43], [-9.69, -2.61, 9.54], [-1.94, 4.66, 10.93], [-1.94, 1.99, 11.34], [-9.68, -3.74, 11.53], [-1.94, 3.75, 12.75], [-9.69, -1.96, 12.89], [-9.69, -4.64, 13.35], [-9.69, -3.1, 14.7], [-1.94, 2.69, 14.7], [-9.69, -4.64, 16.04], [-9.69, -1.96, 16.51], [-1.94, 3.75, 16.65], [-9.69, -3.75, 17.88], [-1.94, 1.96, 18.02], [-1.94, 4.64, 18.49], [-1.94, 3.1, 19.83], [-9.69, -2.69, 19.83], [-1.94, 4.64, 21.18], [-1.94, 1.96, 21.65], [-9.69, -3.75, 21.79], [-1.94, 3.75, 23.02], [-9.69, -1.96, 23.16], [-9.69, -4.64, 23.63], [-9.69, -3.1, 24.97], [-1.94, 2.69, 24.97], [-9.69, -4.64, 26.31], [-9.69, -1.96, 26.78], [-1.94, 3.75, 26.92], [-9.69, -3.74, 28.13], [-1.95, 1.96, 28.2], [-1.96, 4.69, 28.99], [-1.93, 3.01, 30.16], [-9.69, -2.61, 29.97], [-1.95, 3.81, 32.05], [-1.98, 1.04, 31.15], [-9.67, -4.53, 30.98], [-7.75, 1.46, 7.87], [-7.75, -3.1, 7.6], [-7.75, -0.3, 8.32], [-7.75, -1.88, 9.43], [-5.81, -2.61, 9.54], [-7.75, -0.46, 10.93], [-7.75, -3.13, 11.34], [-7.75, 1.38, 11.53], [-7.75, -1.37, 12.75], [-5.81, -1.96, 12.89], [-7.75, 0.48, 13.35], [-7.75, 2.02, 14.7], [-7.75, -2.43, 14.7], [-7.75, 0.48, 16.04], [-5.81, -1.96, 16.51], [-7.75, -1.37, 16.65], [-7.75, 1.37, 17.88], [-7.75, -3.16, 18.02], [-7.75, -0.48, 18.49], [-7.75, -2.02, 19.83], [-5.81, -2.69, 19.83], [-7.75, -0.48, 21.18], [-7.75, -3.16, 21.65], [-7.75, 1.37, 21.79], [-7.75, -1.37, 23.02], [-5.81, -1.96, 23.16], [-7.75, 0.48, 23.63], [-7.75, 2.02, 24.97], [-7.75, -2.43, 24.97], [-7.75, 0.48, 26.31], [-5.81, -1.96, 26.78], [-7.75, -1.37, 26.92], [-7.72, 1.38, 28.11], [-7.74, -3.23, 28.16], [-7.68, -0.46, 28.95], [-7.72, -2.2, 30.07], [-5.76, -2.67, 30.01], [-7.86, -1.48, 31.93], [-9.62, 0.92, 31.12], [-7.68, 0.5, 30.93], [-6.99, -0.64, 42.84], [-6.87, 0.96, 40.57], [-6.99, -0.64, 38.19], [-6.87, 0.99, 35.82], [-7.07, -0.54, 33.52], [-4.57, 0.64, 42.84], [-4.45, 2.24, 40.57], [-4.57, 0.64, 38.19], [-4.42, 2.19, 35.78], [-4.51, 0.39, 33.49], [-2.15, 1.92, 42.84], [-2.02, 3.52, 40.57], [-2.15, 1.92, 38.19], [-2.02, 3.45, 35.88], [-2.11, 1.8, 33.21], [-9.41, -1.92, 42.84], [-9.29, -0.32, 40.57], [-9.41, -1.92, 38.19], [-9.29, -0.26, 35.78], [-9.51, -1.86, 33.38], [-7.23, -3.84, 42.84], [-7.11, -2.24, 40.57], [-7.23, -3.84, 38.19], [-7.14, -2.21, 35.78], [-7.44, -3.59, 33.15], [-4.81, -2.56, 42.84], [-4.69, -0.96, 40.57], [-4.81, -2.56, 38.19], [-4.69, -1.04, 35.79], [-6.68, 2.46, 33.28], [-2.39, -1.28, 42.84], [-2.27, 0.32, 40.57], [-2.39, -1.28, 38.19], [-2.26, 0.26, 35.8], [-4.2, 3.65, 33.42], [-9.65, -5.12, 42.84], [-9.53, -3.52, 40.57], [-9.65, -5.12, 38.19], [-9.53, -3.46, 35.84], [-9.66, -5.19, 33.7]], "largest_force_eV_per_A": 0.06}, "notes_on_the_results": {"warnings": ["The Fermi level has reached r²SCAN's own conduction band, whose carriers hold it back, so the barriers are less sure. The edges are read just behind the relaxed atoms.", "The joined cell has rearranged, moving an atom of Ta in Ta₃N₅ by 1.4 Å, and another search could end elsewhere."]}, "run_times": ["structure search with the learned potential PET-MAD and D3 (160 atoms): 391 s on 16 vCPUs (AMD EPYC).", "r²SCAN+rVV10 potentials and edges of a bulk crystal in our DFT code (16 atoms): 6 s on 16 vCPUs (AMD EPYC).", "HSE06 band edges of a bulk crystal in our DFT code (16 atoms): 13 s on 16 vCPUs (AMD EPYC).", "r²SCAN+rVV10 relaxation of a slab in our DFT code, 3 runs (40 to 160 atoms): 36 to 1,197 s each on 16 vCPUs (AMD EPYC, Intel Xeon).", "r²SCAN+rVV10 single point of a slab in our DFT code (160 atoms): 225 s on 60 vCPUs (AMD EPYC).", "r²SCAN+rVV10 single point of a slab in our DFT code, 2 runs (40 to 120 atoms): 42 to 147 s each on 16 vCPUs (AMD EPYC)."]}